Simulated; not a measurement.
{"title": "Diffusion of Rh through NbC, as an interstitial", "series": ["Guests in NbC, between the sites", "Rh in conducting carbides, between the sites"], "method": "Plane-wave PAW DFT in our DFT code, in a neutral periodic cell of the ideal crystal, of fixed size, at 0 K, with no zero-point energy or spin–orbit coupling. The learned potential PET-OMat-S 1.0 proposed starting structures, and gives none of the values. r²SCAN relaxed them with quicker settings: a 2×2×2 k-mesh, a smearing of 0.2 eV, coarser grids, larger cores for a host's late metals, and plane waves that fade out around 390 eV. r²SCAN's energies are single points at those structures, on a 5×5×5 mesh (interpolated from a coarser one) with that cutoff at 450 eV and a search for lower electronic and magnetic states, and are extrapolated from a smearing of 0.1 eV to none. PBEsol, RPBE and optB86b-vdW gave single points on the coarse mesh, with spin only where r²SCAN has moments and with those structures stretched to each one's own lattice, and take r²SCAN's correction for the mesh.", "search": "The potential found 7 forms and tried 70 paths between them. r²SCAN then made 11 relaxations, screened the saddles that could matter by single points, and made 8 climbing-image elastic bands, from bent starts. No saddle's vibrations were calculated. The search lets the guest push out a host atom that stays near, but adds no other defect to the ideal crystal. This is diffusion through the perfect lattice, while in a real film grain boundaries are often much faster.", "definitions": "The migration barrier is the highest saddle of the lowest path found on which the guest can travel without end, over the defect's lowest form. The highest saddle over the guest's own element is the solution energy plus the barrier. The guest comes from face-centred cubic Rh. The host's formation energy takes its carbon from diamond. A relaxation volume is by how much the defect would swell a free crystal, and directions are on the conventional cell's three axes.", "known_errors": "Interstitials' barriers in compounds haven't been checked against measurements. In tests, a final mesh 1.6 times as dense moved 9 barriers by 0.01 eV on average (0.4% of their size, and 0.03 eV at most), and 21 vacancies' formation energies by 0.03 eV on average (1.4% of their size, and 0.13 eV at most). Cells of twice the size moved 14 barriers by 0.09 eV on average (3.0% of their size, and 0.39 eV at most), and 12 vacancies' formation energies by 0.07 eV on average (2.3% of their size, and 0.29 eV at most). VASP in our DFT code's place moved 7 barriers by 0.01 eV on average (0.3% of their size, and 0.02 eV at most), and 4 vacancies' formation energies by 0.01 eV on average (0.3% of their size, and 0.02 eV at most). The search can miss a lower path or form. Of 53 routes that a test searched again, twice as hard and with other potentials, 4 ended with a saddle or a resting form over 0.1 eV lower, and 2 with one that much higher, by up to 23% of the barrier. ", "host": {"name": "NbC", "structure": "rock salt", "space_group": "Fm-3m (225)", "r²SCAN lattice constants, Å": [4.482, 4.482, 4.482], "r²SCAN bulk modulus, GPa": 311, "supercell": "128 sites, at least 12.68 Å from their images", "formation energy, eV per atom": {"r²SCAN": -0.69, "PBEsol": -0.63, "RPBE": -0.61, "optB86b-vdW": -0.65}, "r²SCAN mean Bader charges, e": {"Nb": 1.85, "C": -1.85}, "r²SCAN chemical potentials, in eV from the pure elements'": {"Nb-rich (where C vacancies cost nothing)": {"Nb": -1.32, "C": -0.06}, "C-rich": {"Nb": -1.38, "C": 0.0}}}, "values": {"migration barrier, eV": {"r²SCAN": 1.69, "PBEsol": 2.05, "RPBE": 1.76, "optB86b-vdW": 1.83}, "solution energy, eV": {"r²SCAN": 6.91, "PBEsol": 6.88, "RPBE": 6.75, "optB86b-vdW": 6.94}, "highest saddle over the guest's own element, eV": {"r²SCAN": 8.6, "PBEsol": 8.93, "RPBE": 8.51, "optB86b-vdW": 8.78}, "directions": "That barrier is for travel in all three dimensions.", "agreement": "r²SCAN, PBEsol, RPBE and optB86b-vdW put the migration barrier from 1.69 to 2.05 eV, a spread of 21% of r²SCAN's value."}, "rates": {"about": "Each is log₁₀ of a rate in s⁻¹, as ν exp(−E/kT) with that functional's energy. ν is 4 THz, the frequency in a sine-shaped well of the limiting hop's r²SCAN height, length and mass. That leaves out the entropy and the number of equivalent hops, which can add two or more decades, and an error of 0.1 eV is 0.75 decades at 400 °C.", "one interstitial's passages over the highest saddle": {"100 °C": {"r²SCAN": -10.2, "PBEsol": -15.1, "RPBE": -11.2, "optB86b-vdW": -12.2}, "400 °C": {"r²SCAN": -0.1, "PBEsol": -2.8, "RPBE": -0.6, "optB86b-vdW": -1.1}, "800 °C": {"r²SCAN": 4.7, "PBEsol": 3.0, "RPBE": 4.3, "optB86b-vdW": 4.0}}}, "the lowest form, in r²SCAN": {"form": "The guest lies off the sites, 1.93 Å from the nearest.", "guest's nearest atoms' distances, Å": {"C": [2.06, 2.06, 2.06, 2.07], "Nb": [2.36, 2.36, 2.36, 2.36]}, "guest's Bader charge, e": -0.16, "guest's Bader volume, Å³": 12.0, "guest's moment, μB": 0.0, "relaxation volume, Å³": 23.4, "atoms around the guest (x y z from it, Å)": "C 1.19 1.18 -1.20; C -1.20 1.18 1.19; C 1.19 -1.20 1.19; C -1.20 -1.20 -1.20; Nb 1.36 1.36 1.36; Nb -1.37 1.36 -1.37; Nb 1.36 -1.37 -1.37; Nb -1.37 -1.37 1.36"}, "the highest saddle, in r²SCAN": {"on a hop in which": "the guest moves 2.23 Å", "guest's nearest atoms' distances, Å": {"C": [1.93, 1.93], "Nb": [2.12, 2.37]}, "guest's Bader charge, e": -0.25, "guest's Bader volume, Å³": 13.0, "guest's moment, μB": 0.0, "relaxation volume, Å³": 23.3, "atoms around the guest (x y z from it, Å)": "C 1.63 -1.04 0.00; C -1.04 1.63 0.00; Nb -1.50 -1.50 0.01; Nb 1.67 1.68 0.00; C -0.98 -0.98 -2.21; C -0.98 -0.98 2.21; Nb -0.93 1.37 -2.21; Nb 1.37 -0.93 -2.22; Nb -0.93 1.37 2.22; Nb 1.37 -0.93 2.22; C 1.38 1.38 2.23; C 1.37 1.38 -2.23"}, "path": {"about": "Energies here are r²SCAN's with the quicker settings, over form A, which is the lowest with the final ones. These hops can be repeated without end, and each round advances the guest by 2.24 Å along [0 1 0] on average.", "forms": {"A": {"energy, eV": 0.0, "form": "The guest lies off the sites, 1.93 Å from the nearest."}}, "hops": [{"from": "A", "to": "A", "in which": "the guest moves 2.23 Å", "top, eV": 1.69}]}, "notes_on_the_results": {"doubts": ["In PBEsol and RPBE, unlike r²SCAN, this ideal crystal would gain by forming vacancies or its elements at any chemical potentials, so they have no values at the limits. In PBEsol that may come only from a slight distortion of the perfect supercell."]}, "run_times": ["r²SCAN relaxation of the perfect supercell, in our DFT code (128 atoms): 99 s on 16 vCPUs (AMD EPYC).", "r²SCAN single points at the full cutoff, on the fine mesh with a search for lower electronic states, and on the coarse mesh, in our DFT code (128 atoms): 531 s on 16 vCPUs (AMD EPYC).", "single points in PBEsol, RPBE, optB86b-vdW, in our DFT code (128 atoms): 107 s on 8 vCPUs (AMD EPYC).", "relaxations of a reference crystal or molecule in each functional, in our DFT code, 8 runs (1 to 8 atoms): 4 to 13 s each on 8 vCPUs (AMD EPYC).", "a search for forms and paths with the learned potential PET-OMat-S 1.0, which only proposes structures (129 atoms): 785 s on 8 vCPUs (AMD EPYC).", "a stretch of the search for the lowest path, which is many r²SCAN relaxations and elastic bands, in our DFT code (129 atoms): 243 s on one H100.", "r²SCAN single points at the full cutoff, on the fine mesh with a search for lower electronic states, and on the coarse mesh, in our DFT code, 4 runs (129 atoms): 31 to 57 s each on one H100.", "single points in PBEsol, RPBE, optB86b-vdW, in our DFT code (129 atoms): 22 s on one H100."]}